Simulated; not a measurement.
{"formula": "Y2Ti4O11", "space_group": "C2/c", "property": "lattice thermal conductivity", "of": {"temperature_K": 300}, "method": {"name": "the phonons' Boltzmann equation with three-phonon, four-phonon and isotope scattering, and wave-like tunnelling between branches, on forces from r²SCAN", "program": "The DFT code, phono3py 4.13 and FourPhonon 1.3, with our own scripts for the force constants", "known_error": "In our test of r²SCAN near 300 K on 44 crystals that are bonded in three dimensions, it lay typically 13% above single crystals' measured values and 50% above polycrystals', and one in ten was off by a factor of 2."}, "notes": ["The crystal is taken as perfectly ordered, and any mixing of its elements on one kind of site, as in a solid solution, would usually lower the conductivity, and greatly if their masses differ widely.", "The conductivity is a mean over directions, for the perfect lattice as it is at 0 K, whether or not that survives to this temperature.", "The force constants were fitted to the forces in 70 randomly displaced supercells, with Born charges found by perturbation theory with r²SCAN.", "The strongest bonds set the cubic forces' share, which says little of a loosely held atom.", "The carriers' medians are weighted by the heat that each mode carries, and that of the free path needn't be the product of the other two. These medians follow whichever modes still carry the heat, so more scattering can raise them.", "Branches are counted from the lowest at each wavevector.", "The phonons' mesh has 162 wavevectors, and a listed mode's share of the heat is that of all its equivalent wavevectors together. The modes nearest Γ also stand for the longer waves that the mesh misses, so their shares, and those of the lowest frequencies, depend on the mesh.", "Tunnelling between branches is in the conductivity, and is left out of the shares of the heat and of the medians.", "An element's sites are numbered in the order in which the structure lists them.", "Wavevectors q are in the reciprocal axes of the conventional cell.", "The remaining notes are on the crystal's structure and ground state.", "In a wide-gap oxide of Ti, V, Nb, Ta, Mo or W, the gap in r²SCAN is typically 0 to 15% below the measured edge of absorption, by our tests."], "structure": {"cell": {"a": 13.288, "b": 5.041, "c": 12.508, "beta": 109}, "sites": [["Y", "8f", 0.197, 0.0093, 0.095], ["Ti", "8f", 0.0308, 0.4486, 0.9027], ["Ti", "8f", 0.1134, 0.0583, 0.3104], ["O", "4e", 0, 0.3473, 0.25], ["O", "8f", 0.0467, 0.1384, 0.6664], ["O", "8f", 0.0698, 0.3452, 0.0568], ["O", "8f", 0.1398, 0.2682, 0.4442], ["O", "8f", 0.1621, 0.2381, 0.9018], ["O", "8f", 0.2223, 0.1817, 0.2762]], "relaxed_in": "r²SCAN", "starting_structure": "a guess, made by putting other elements into another crystal's structure, and relaxing or resizing it with learned potentials"}, "values": {"conductivity_W_per_m_K": 2.5, "conductivity_by_axis_W_per_m_K": {"a": 1.9, "b": 3.0, "c": 2.4}, "principal_conductivities_W_per_m_K": [1.9, 2.5, 3.0], "isotopically_pure_conductivity_W_per_m_K": 2.5, "conductivity_in_100_nm_grains_W_per_m_K": 2.2, "conductivity_by_axis_within_one_100_nm_grain_W_per_m_K": {"a": 1.7, "b": 2.6, "c": 2.1}, "frequency_below_which_heat_is_carried_in_100_nm_grains_cm-1": {"50%": 77, "90%": 298}, "percent_of_heat_by_the_lowest_three_branches_in_100_nm_grains": 55, "lattice_thermal_diffusivity_mm2_per_s": 0.93, "isochoric_heat_capacity_MJ_per_m3_K": 2.65, "heat_carriers": {"median_free_path_nm": 11, "median_speed_km_per_s": 3.1, "median_lifetime_ps": 3.4, "percent_of_heat_capacity_that_carries_half_the_heat": 0.74}, "frequency_below_which_heat_is_carried_cm-1": {"50%": 66, "90%": 270}, "percent_of_heat_by_frequency_cm-1": {"0 to 50": 32, "50 to 100": 35, "100 to 150": 11, "150 to 200": 5, "200 to 250": 6, "250 to 300": 3, "300 to 350": 2, "350 to 400": 2, "over 400": 4}, "percent_of_heat_by_branch": {"1": 19, "2": 27, "3": 15, "4": 4, "5": 1, "6": 1, "7 to 102": 32}, "modes_that_carry_the_most_heat": [{"branch": 2, "at": "q = (1/3, 1/9, 0)", "equivalent_wavevectors": 4, "frequency_cm-1": 48, "speed_km_per_s": 3.8, "lifetime_ps": 18, "percent_of_heat": 6.2}, {"branch": 3, "at": "q = (1/3, 0, 0)", "equivalent_wavevectors": 2, "frequency_cm-1": 59, "speed_km_per_s": 6.6, "lifetime_ps": 7.4, "percent_of_heat": 4.6}, {"branch": 3, "at": "q = (0, 1/9, 0)", "equivalent_wavevectors": 2, "frequency_cm-1": 61, "speed_km_per_s": 7.9, "lifetime_ps": 6.0, "percent_of_heat": 4.3}, {"branch": 2, "at": "q = (0, 1/9, 1/3)", "equivalent_wavevectors": 4, "frequency_cm-1": 49, "speed_km_per_s": 3.8, "lifetime_ps": 12, "percent_of_heat": 4.2}, {"branch": 2, "at": "q = (0, 1/9, 0)", "equivalent_wavevectors": 2, "frequency_cm-1": 30, "speed_km_per_s": 3.9, "lifetime_ps": 14, "percent_of_heat": 2.5}, {"branch": 1, "at": "q = (0, 0, 1/3)", "equivalent_wavevectors": 2, "frequency_cm-1": 36, "speed_km_per_s": 3.6, "lifetime_ps": 11, "percent_of_heat": 2.4}, {"branch": 1, "at": "q = (0, 1/9, 1/3)", "equivalent_wavevectors": 4, "frequency_cm-1": 46, "speed_km_per_s": 3.8, "lifetime_ps": 6.2, "percent_of_heat": 2.3}, {"branch": 2, "at": "q = (0, 0, 1/3)", "equivalent_wavevectors": 2, "frequency_cm-1": 37, "speed_km_per_s": 3.9, "lifetime_ps": 8.4, "percent_of_heat": 2.0}], "heat_capacity_weighted_anharmonic_linewidth_percent_of_frequency": 3.2, "cubic_forces_at_classical_thermal_displacements_percent_of_harmonic": 14, "four_phonon_percent_of_heat_carrying_phonons_scattering": 14, "tunnelling_percent_of_conductivity": 31}, "ground_state": {"method": "r²SCAN", "program": "dft", "energy_above_hull_meV_per_atom": 3, "magnetic_order": "none"}, "notes_on_the_results": {"notes": ["The direction of the lowest principal value lies 11° from a.", "The conductivity would be 14% higher without four-phonon scattering, and 1% lower in the relaxation-time approximation.", "Our own correction for the longest sound waves, which phono3py's mesh samples poorly, gives 11% of the conductivity.", "The grains' walls are taken to scatter every phonon. The conductivity in grains includes 0.77 W/(m K) of tunnelling, which was calculated again with the walls' scattering added to the modes' widths. The values by axis within one grain include tunnelling.", "Tunnelling isn't calculated again for the mean values without four-phonon scattering and with one isotope of each element, but is held at 0.77 W/(m K).", "By the fitted force constants, the lowest optical mode at Γ is 77 cm⁻¹, with 46% of its kinetic energy on Y, 28% on O (14% on O4) and 26% on Ti (23% on Ti2); and the lowest mode of the waves that double the cell, at q = (0, 0, 1/2), is 50 cm⁻¹, with 37% of its kinetic energy on Ti (20% on Ti2 and 17% on Ti1), 32% on Y and 31% on O. A mode can be low because its atoms are heavy, so these shares needn't show which atom is held most loosely.", "A separate calculation of its harmonic spectrum, by frozen waves, found no imaginary mode at its own wavevectors."]}, "run_times": {"this_property": ["Drawing of randomly displaced supercells: 5 s on 4 vCPUs (AMD EPYC).", "r²SCAN single point, 74 runs: from 9 s (102 atoms, 2 k-points) to 51 s (170 atoms, 6 k-points) on 16 vCPUs (AMD EPYC), summing to 22 min.", "r²SCAN DFPT permittivity and Born charges with their ground state (34 atoms, 30 k-points, further k-points of its own for the field's response): 26 s on 16 vCPUs (AMD EPYC).", "phono3py and FourPhonon, phonon Boltzmann transport with three-phonon scattering and randomly sampled four-phonon processes, after a fit of force constants to given forces (34 atoms, 162 three-phonon q-points): 14 min on 16 vCPUs (AMD EPYC).", "Together these used 9.8 vCPU-hours."]}}